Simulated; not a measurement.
{"formula": "CaRh2Al8", "space_group": "Pbam", "property": "Bader charges", "method": {"name": "r²SCAN, with Bader's analysis of the density", "program": "our DFT code", "known_error": "In our tests on over 100 crystals, our DFT code's and VASP's mean charges of an element differed by 0.01 e in the median, and by about 0.3 e at most, in perchlorates, where our DFT code's match a calculation with all the electrons."}, "notes": ["Sites are numbered by element in the order of the structure's list, and are given only where an element's atoms differ by 0.05 e or more.", "A Bader charge is not an oxidation state: in a salt it's usually smaller, and in an alloy it also counts how the atoms share the space.", "Our own script averages the atoms' charges, and gives any maximum of the density on a bond between two like atoms of a non-metal or metalloid to those atoms.", "Electrons between the atoms, as in an electride, count as an atom's unless the density has a maximum there."], "values": {"mean_charges_e": {"Ca": 1.31, "Rh": -4.73, "Al": 1.02}, "charges_of_unlike_sites_e": {"Rh1": -4.41, "Rh2": -5.05, "Al1": 1.44, "Al2": 1.8, "Al3": 1.46, "Al4": 1.63, "Al5": 0.53, "Al6": 0.72, "Al7": 0.61, "Al8": 0.82, "Al9": 0.76}, "mean_basin_volumes_Å3": {"Ca": 14.0, "Rh": 36.5, "Al": 12.7}}, "structure": {"cell": {"a": 12.589, "b": 14.712, "c": 4.077}, "sites": [["Ca", "4g", 0.1577, 0.1812, 0], ["Rh", "4g", 0.0345, 0.5959, 0], ["Rh", "4g", 0.153, 0.9037, 0], ["Al", "2a", 0, 0, 0], ["Al", "2d", 0, 0.5, 0.5], ["Al", "4g", 0.0983, 0.7476, 0], ["Al", "4g", 0.1599, 0.4569, 0], ["Al", "4h", 0.0246, 0.8675, 0.5], ["Al", "4h", 0.0473, 0.3164, 0.5], ["Al", "4h", 0.1632, 0.6226, 0.5], ["Al", "4h", 0.1682, 0.0108, 0.5], ["Al", "4h", 0.2382, 0.8237, 0.5]], "relaxed_in": "r²SCAN", "starting_structure": "a guess, made by putting other elements into a known structure and scaling its cell"}, "ground_state": {"method": "r²SCAN", "program": "our DFT code", "energy_above_hull_meV_per_atom": 4, "magnetic_order": "none"}, "run_times": {"this_property": ["Our DFT code, r²SCAN single point with Bader charges (44 atoms, 112 k-points): 1.7 min on 16 vCPUs (Intel Xeon)."]}}